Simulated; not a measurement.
{"film": "amorphous InGaZnO₄ of low density (5.24 g/cm³)", "defect": "one added F", "method": "Plane-wave PAW DFT in our DFT code, at the one k-point (¼, ¼, ¼) and at the film's own fixed lattice. r²SCAN found the structures, with the middle of a smooth cutoff at 330 eV in the searches and then at 540 eV. HSE06, DD-PBE0 and HISS are single points at those structures, at 510 eV. DD-PBE0 has 1/ε∞ = 0.307 of exact exchange, by the film's calculated ε∞, and HISS is a double range-separated hybrid. An even number of electrons was relaxed without spin, and then tested for a lower magnetic state in r²SCAN, but not in the hybrids. \"HSE06, relaxed\" is no single point, but has each structure converged again in HSE06. At each charge DFT relaxed starting structures about the site. Where a first round of those gave a form of the wanted sort, with an even number of electrons, a learned potential proposed more. The lowest form of that sort was taken, which needn't be the lowest in the cell. Where hops were searched, it then settled, step by step, into any lower minimum that it reaches with its charge kept, either over less than 0.2 eV or, if that minimum is no hop away, by a way no higher than its lowest hop. The film wasn't annealed about it. Only the ion F⁻ was searched, between the film's atoms or in the place of an O that it pushes out. The first starts lay within about 3.5 Å of the chosen O, and were followed wherever they relaxed to. A hop moves the defect by over 1.5 Å, or changes which anions are bonded to each other. It keeps its charge all the way, and in r²SCAN has a barrier back of at least 0.15 eV. Ways on which the charge leaves for a band weren't aimed at, and don't count. A move of under 2.5 Å counts only if the ion both loses a metal and gains one. Changing places with an O was hardly searched. A hop may only cross the void that it's in, and leaving that can take several times as much, so the lowest doesn't show how mobile it is. A hop's barrier is r²SCAN's highest saddle over the start, with no zero-point energy or correction for images. Where it has several, those within 0.1 eV of that one were tested too, and some lower ones, as where its prefactor is large. Its rate adds the waiting time over any of them that lengthens the wait by a quarter or more in some method. An untested one may still be the slowest. A rate is along that one way, and counts no time in any minimum but the start. A hop's end may fall further. A single hop may be undone, so these aren't the activation energies of diffusion. Rates are from harmonic transition-state theory with quantum modes and no thermal expansion, times Skodje and Truhlar's tunnelling factor for a parabolic barrier. A prefactor is one saddle's rate divided by exp(−barrier/kT), so it includes the zero-point energy, which the barrier leaves out. Every method's rate has r²SCAN's prefactor, in which any other mode within 15 cm⁻¹ of zero counts as 15. A hop is a site's lowest of its sort in r²SCAN, even where the defect would sooner ionise. A site has no value where none of that sort was converged, and may have none where its search suggests a lower one, so those that have one needn't be typical. Nor has it one in a method in which the hop is shallow, with a filled level at its start or a counted saddle over the conduction edge or within 0.3 eV of it. Of a site's hops that end with the same sort of bonds among anions, only the lowest counts, and none does where a lower way was left unjoined. Two sites that lead to one form and hop count once. Each quantity is over the sites that have it in all the methods shown, if there are at least four, and a method that lacks over a fifth of its sites isn't shown. Any groups are by the metals about the defect's anion at the start.", "film's_making": "The film is modelled by 8 cubic, periodic and stoichiometric cells of 168 atoms, with no surface and no hydrogen of their own. A learned potential cooled each from a melt, at 10 K/ps from 1,900 to 700 K, in a swollen box that it then released, which left it less dense, with wider voids. r²SCAN relaxed the cells to zero pressure, though a cube keeps a shear stress of about 1 GPa, and aged them: it put a vacancy (neutral, and +2) or a proton at each O, or a hydride beside each metal atom, relaxed, undid that and relaxed again, and kept any form that was over 0.04 eV lower with no O–O or metal–metal bond. A wider search can still find lower ones. A sputtered or ALD film isn't made so, and its structure may differ.", "known_errors": {"hops": "At 14 sites of seven such defects in two compositions, r²SCAN's search was repeated with about twice the starts and paths. Two, of F and Cl in an O's place, found lower starts and hadn't ended. Of the others' 14 lowest barriers, eight stayed within 0.05 eV, and six fell, by 3 to 23%, so a lower hop is often missed. Converged again in cells four times as large, in r²SCAN at the lower cutoff, 13 barriers moved by 0.06 eV (root mean square; 4% of their mean), and one of them by about 20%. Another, which moves 26 atoms, didn't converge there. At the same structures, 94 r²SCAN barriers, none of them O₂'s, differed in VASP by 0.05 eV (root mean square; 4% of their mean), and the oxide ion's by 9%. Against the RPA at the same structures, 131 barriers of F, Cl, N₂ and the oxide ion differed by 8% in r²SCAN, 4% in HSE06, 5% in DD-PBE0 and 14% in HISS (root mean squares, over their mean of 1.3 eV). These defects' prefactors weren't tested, and nor was the harmonic approximation."}, "lab_check": {"hops": "We know of no measured barrier or rate that is surely this defect's, so these values are unchecked."}, "density_g/cm³": 5.24, "sites": "16 in 8 cells, each an O that was chosen at random, apart from its cell's others", "of_which_are_in_a_lower_form_of_their_cell,_to_which_the_defect_led,_and_needn't_be_typical": 1, "sites_at_which_a_hop_was_found,_by_charge": {"−1": 16}, "the barrier of the lowest hop found at charge −1 (F moves to another place), in eV": {"sites": 13, "mean": {"r²SCAN": 0.9, "HSE06": 0.89, "DD-PBE0": 0.91, "HISS": 0.96, "HSE06, relaxed": 0.89}, "standard_deviation": {"r²SCAN": 0.43, "HSE06": 0.48, "DD-PBE0": 0.49, "HISS": 0.54, "HSE06, relaxed": 0.48}, "least": {"r²SCAN": 0.41, "HSE06": 0.33, "DD-PBE0": 0.34, "HISS": 0.35, "HSE06, relaxed": 0.34}, "most": {"r²SCAN": 1.73, "HSE06": 1.86, "DD-PBE0": 1.95, "HISS": 2.12, "HSE06, relaxed": 1.87}, "HSE06's_mean_by_the_metals": {"In2Ga": "0.58 at 3 sites", "InZn": "1.13 at 3 sites", "Zn2": "0.66 at 3 sites"}}, "log10 of the rate per second of the lowest hop found at charge −1 (F moves to another place), at 100 °C": {"sites": 13, "mean": {"r²SCAN": 0.4, "HSE06": 0.6, "DD-PBE0": 0.3, "HISS": -0.4, "HSE06, relaxed": 0.5}, "standard_deviation": {"r²SCAN": 5.8, "HSE06": 6.4, "DD-PBE0": 6.5, "HISS": 7.1, "HSE06, relaxed": 6.4}}, "log10 of the rate per second of the lowest hop found at charge −1 (F moves to another place), at 250 °C": {"sites": 13, "mean": {"r²SCAN": 3.9, "HSE06": 4.0, "DD-PBE0": 3.8, "HISS": 3.3, "HSE06, relaxed": 4.0}, "standard_deviation": {"r²SCAN": 4.1, "HSE06": 4.5, "DD-PBE0": 4.6, "HISS": 5.0, "HSE06, relaxed": 4.6}}, "log10 of the rate per second of the lowest hop found at charge −1 (F moves to another place), at 400 °C": {"sites": 13, "mean": {"r²SCAN": 5.8, "HSE06": 5.9, "DD-PBE0": 5.8, "HISS": 5.4, "HSE06, relaxed": 5.9}, "standard_deviation": {"r²SCAN": 3.2, "HSE06": 3.5, "DD-PBE0": 3.6, "HISS": 3.9, "HSE06, relaxed": 3.5}}}